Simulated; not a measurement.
{"formula": "Cs3Re2OF10", "space_group": "I4/mmm", "property": "orbital make-up of the electronic states", "method": {"name": "r²SCAN, with Löwdin's projections of the states", "program": "our DFT code", "known_error": "In our tests on 61 crystals, our DFT code and VASP agreed within 0.05 eV on a centre and 1 point on a share nine times in ten, but another choice of orbitals often changes a share by 10 to 60% of itself, and typically moves a centre by 0.1 eV, or by 0.3 for an early metal's d and 0.7 for a metal's p."}, "notes": ["Our DFT code projects the states on free atoms' orbitals, made orthogonal by Löwdin's method, and our own script averages over energy, so counts and shares are approximate.", "A shell's centre is the mean energy of the middle 80% of its filled states, over all its element's atoms, and its marks are the means around their 10% and 90% points. Its count includes its share of the bonds, so a formally empty shell has one too.", "What a shell has below the lowest energy that is counted, as in the 2s bands of N, O and F, is left out, so its count can be short.", "Energies are from the valence-band top, and states are counted down to −12 eV, or −17 for Cs 5p. A shell may have gaps between its marks, so its centre is a mean and needn't be a level. Weight in a distant band can pull a mark far out, and the centre too.", "The shares of the highest filled and the lowest empty state are means over any states that are degenerate with them. Those within 0.3 eV can differ, since a flatter band nearby can outweigh that state.", "The rest of the states lies in shells that aren't named, such as most elements' outer s, or in no orbital, as between the atoms. Most metals' empty p shells aren't projected on, so their neighbours' counts and shares take in part of that weight.", "The empty d shell of Cs isn't projected on, so the other atoms' shares take in part of that weight.", "These states are calculated without spin–orbit coupling, which would split Cs 5p and Re 5d.", "The remaining notes are on the crystal's structure and ground state.", "The magnetic orders were compared without spin–orbit coupling, which is strong on Re, and can change which is lowest.", "r²SCAN can choose the wrong magnetic order, or give one to a crystal that really has none."], "caution": "The crystal's structure or ground state is in some doubt; see the notes after the results.", "values": {"filled_shells": {"Cs 5p": {"electrons_per_atom": 6.0, "centre_eV": -7.66, "lower_mark_eV": -8.1, "upper_mark_eV": -6.2}, "Re 5d": {"electrons_per_atom": 4.3, "centre_eV": -4.23, "lower_mark_eV": -8.1, "upper_mark_eV": -0.1}, "O 2p": {"electrons_per_atom": 4.7, "centre_eV": -5.89, "lower_mark_eV": -8.7, "upper_mark_eV": -3.9}, "F 2p": {"electrons_per_atom": 5.6, "centre_eV": -5.2, "lower_mark_eV": -7.2, "upper_mark_eV": -4.1}}, "shares_within_0.3_eV_of_the_valence_band_top_percent": {"Re 5d": 69, "F 2p": 25, "O 2p": 4, "the rest": 2}, "shares_within_0.3_eV_of_the_conduction_band_bottom_percent": {"Re 5d": 74, "F 2p": 19, "O 2p": 5, "the rest": 2}, "shares_of_the_highest_filled_state_percent": {"Re 5d": 69, "F 2p": 21, "O 2p": 8, "the rest": 2}, "shares_of_the_lowest_empty_state_percent": {"Re 5d": 74, "F 2p": 18, "O 2p": 5, "the rest": 2}}, "structure": {"cell": {"a": 6.274, "c": 16.851}, "sites": [["Cs", "2a", 0, 0, 0], ["Cs", "4d", 0, 0.5, 0.25], ["Re", "4e", 0, 0, 0.3912], ["O", "2b", 0, 0, 0.5], ["F", "4e", 0, 0, 0.2745], ["F", "16m", 0.2191, 0.2191, 0.3836]], "relaxed_in": "r²SCAN", "starting_structure": "a guess, made by putting other elements into another crystal's structure, and relaxing or resizing it with learned potentials"}, "ground_state": {"method": "r²SCAN", "program": "our DFT code", "energy_above_hull_meV_per_atom": 3, "magnetic_order": "antiferromagnetic", "kind_of_order_is_decided_in_this_method": false}, "notes_on_the_results": {"notes": ["The highest energy at which Cs 5p holds most of the states is −7.53 eV, with no empty range between that and the next filled states.", "The remaining notes are on the crystal's structure and ground state.", "The magnetic order is undecided, since the lowest states are too close to rank with confidence.", "A distortion to a lower symmetry shifts atoms by up to 0.05 Å, which is averaged out in the structure that is given.", "Without a U, the gap in r²SCAN of a compound with moments on an open d shell can be several times too narrow."]}, "run_times": {"this_property": ["Our DFT code, r²SCAN single point with density of states (32 atoms, 4×4×4 k-mesh, 7×7×7 k-mesh for the density of states, spin-polarised): 4.2 min on 16 vCPUs (Intel Xeon)."]}}